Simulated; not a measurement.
{"series": "NH₂ replaced by F, on a rearranged form of α-cristobalite SiO₂(101) with NH₂", "what_changes": "the coverage", "about": "These values are gathered from the members' own records, and the series may have further members that aren't given here. A pair of members is compared in the methods that have both. The methods disagree on it if two put it in opposite orders, each by more than any stated margin, and it's otherwise too close to tell if one is within that margin. Signs are counted likewise. A percentage is null where the mean size is within the margin. Agreement between methods doesn't show that they're right.", "quantities": [{"quantity": "the mean energy of NH₂(surface) + HF(g) → F(surface) + NH₃(g), in eV", "methods_and_checks": ["r²SCAN+rVV10, on the lowest structures that a search on learned potentials and DFT's relaxations found. A mean or a change counts from the starting surface. RPBE, rev-vdW-DF2 and HSE06 are single points on the r²SCAN+rVV10 structures and lattice, and of those only rev-vdW-DF2 has dispersion. The cell keeps the untreated lattice, so a modified layer can be strained. Energies have no zero-point, thermal or spin–orbit terms, and none is a barrier. These values haven't been checked against measurements. The starting surface is a rearranged form, which a search with nothing added found below the surface as it was first made."], "members": [{"member": "0.6 per nm², or 1/4 for each (1×1) cell of the unreconstructed face", "note": "The added atoms lie on the surface, and break none of its back bonds.", "r²SCAN+rVV10": -0.82, "RPBE": -0.89, "rev-vdW-DF2": -0.73, "HSE06": -0.83}, {"member": "1.2 per nm², or 1/2 for each (1×1) cell of the unreconstructed face", "note": "The added atoms lie on the surface, and break none of its back bonds.", "r²SCAN+rVV10": -0.84, "RPBE": -0.97, "rev-vdW-DF2": -0.77, "HSE06": -0.87}, {"member": "2.5 per nm², or 1 for each (1×1) cell of the unreconstructed face", "note": "The added atoms lie on the surface, and break none of its back bonds.", "r²SCAN+rVV10": -0.84, "RPBE": -0.93, "rev-vdW-DF2": -0.76, "HSE06": -0.86}, {"member": "3.7 per nm², or 3/2 for each (1×1) cell of the unreconstructed face", "note": "The added atoms lie on the surface, and break none of its back bonds.", "r²SCAN+rVV10": -0.83, "RPBE": -0.9, "rev-vdW-DF2": -0.75, "HSE06": -0.84}, {"member": "4.9 per nm², or 2 for each (1×1) cell of the unreconstructed face", "note": "Back bonds broken in the cell, besides those of the atoms that were exchanged: 4. Added atoms that lie beneath a neighbour: 4. Atoms other than H, N, O, S and halogens that lie over 1.2 Å from the starting places that they best match: 8 Si (up to 2.1 Å). With so many moved, another matching of the atoms could give far fewer broken and new bonds. New bonds among the surface's own atoms: 4 Si–O. New bonds to the starting surface's terminal groups aren't counted, though those can take part. A structure with no broken back bond, and no added atom beneath a neighbour, is within 0.01 eV for each added atom, which is too near to rank.", "r²SCAN+rVV10": -0.82, "RPBE": -0.83, "rev-vdW-DF2": -0.72, "HSE06": -0.81}], "agreement": {"margin": 0.03, "all methods": {"on_each_member's_sign": {"agree": 5, "disagree": 0}, "on_each_pair's_order": {"agree": 0, "disagree": 0, "too_close_to_tell": 10}}, "RPBE against r²SCAN+rVV10": {"on_each_member's_sign": {"agree": 5, "disagree": 0}, "on_each_pair's_order": {"agree": 0, "disagree": 0, "too_close_to_tell": 10}, "mean_difference": -0.074, "mean_absolute_difference_as_percent_of_the_mean_size": 8.9, "mean_absolute_difference_in_changes_between_members_as_percent_of_their_mean_size": null}, "rev-vdW-DF2 against r²SCAN+rVV10": {"on_each_member's_sign": {"agree": 5, "disagree": 0}, "on_each_pair's_order": {"agree": 0, "disagree": 0, "too_close_to_tell": 10}, "mean_difference": 0.084, "mean_absolute_difference_as_percent_of_the_mean_size": 10.1, "mean_absolute_difference_in_changes_between_members_as_percent_of_their_mean_size": null}, "HSE06 against r²SCAN+rVV10": {"on_each_member's_sign": {"agree": 5, "disagree": 0}, "on_each_pair's_order": {"agree": 0, "disagree": 0, "too_close_to_tell": 10}, "mean_difference": -0.012, "mean_absolute_difference_as_percent_of_the_mean_size": 1.9, "mean_absolute_difference_in_changes_between_members_as_percent_of_their_mean_size": null}}}, {"quantity": "the rise of the vacuum level over the slab's inside, in eV", "methods_and_checks": [{"for": ["0.6 per nm², or 1/4 for each (1×1) cell of the unreconstructed face", "1.2 per nm², or 1/2 for each (1×1) cell of the unreconstructed face", "2.5 per nm², or 1 for each (1×1) cell of the unreconstructed face", "3.7 per nm², or 3/2 for each (1×1) cell of the unreconstructed face"], "about": "r²SCAN+rVV10, on the lowest structures that a search on learned potentials and DFT's relaxations found. A mean or a change counts from the starting surface. RPBE, rev-vdW-DF2 and HSE06 are single points on the r²SCAN+rVV10 structures and lattice, and of those only rev-vdW-DF2 has dispersion. The cell keeps the untreated lattice, so a modified layer can be strained. Energies have no zero-point, thermal or spin–orbit terms, and none is a barrier. These values haven't been checked against measurements. The starting surface is a rearranged form, which a search with nothing added found below the surface as it was first made."}, {"for": ["4.9 per nm², or 2 for each (1×1) cell of the unreconstructed face"], "about": "r²SCAN+rVV10, on the lowest structures that a search on learned potentials and DFT's relaxations found. A mean or a change counts from the starting surface. RPBE, rev-vdW-DF2 and HSE06 are single points on the r²SCAN+rVV10 structures and lattice, and of those only rev-vdW-DF2 has dispersion. The cell keeps the untreated lattice, so a modified layer can be strained. Energies have no zero-point, thermal or spin–orbit terms, and none is a barrier. These values haven't been checked against measurements. The starting surface is a rearranged form, which a search with nothing added found below the surface as it was first made. A rebuilt layer's shift of levels depends on the structure that its search ended in, which all the methods share. In 76 such layers a second search moved it by a mean 22% (0.24 eV) in r²SCAN+rVV10, and by up to 2 eV, with a change of sign. It moved 78 plain overlayers' shifts by a mean 4%, and seven of those by 0.05 to 0.5 eV."}], "members": [{"member": "0.6 per nm², or 1/4 for each (1×1) cell of the unreconstructed face", "r²SCAN+rVV10": 0.26, "RPBE": 0.25, "rev-vdW-DF2": 0.25, "HSE06": 0.26}, {"member": "1.2 per nm², or 1/2 for each (1×1) cell of the unreconstructed face", "r²SCAN+rVV10": 0.64, "RPBE": 0.62, "rev-vdW-DF2": 0.62, "HSE06": 0.65}, {"member": "2.5 per nm², or 1 for each (1×1) cell of the unreconstructed face", "r²SCAN+rVV10": 1.25, "RPBE": 1.21, "rev-vdW-DF2": 1.22, "HSE06": 1.28}, {"member": "3.7 per nm², or 3/2 for each (1×1) cell of the unreconstructed face", "r²SCAN+rVV10": 1.89, "RPBE": 1.82, "rev-vdW-DF2": 1.85, "HSE06": 1.93}, {"member": "4.9 per nm², or 2 for each (1×1) cell of the unreconstructed face", "r²SCAN+rVV10": 2.09, "RPBE": 2.0, "rev-vdW-DF2": 2.05, "HSE06": 2.13}], "agreement": {"margin": 0.03, "all methods": {"on_each_member's_sign": {"agree": 5, "disagree": 0}, "on_each_pair's_order": {"agree": 10, "disagree": 0}}, "RPBE against r²SCAN+rVV10": {"on_each_member's_sign": {"agree": 5, "disagree": 0}, "on_each_pair's_order": {"agree": 10, "disagree": 0}, "mean_difference": -0.046, "mean_absolute_difference_as_percent_of_the_mean_size": 3.8, "mean_absolute_difference_in_changes_between_members_as_percent_of_their_mean_size": 4.3}, "rev-vdW-DF2 against r²SCAN+rVV10": {"on_each_member's_sign": {"agree": 5, "disagree": 0}, "on_each_pair's_order": {"agree": 10, "disagree": 0}, "mean_difference": -0.028, "mean_absolute_difference_as_percent_of_the_mean_size": 2.3, "mean_absolute_difference_in_changes_between_members_as_percent_of_their_mean_size": 1.6}, "HSE06 against r²SCAN+rVV10": {"on_each_member's_sign": {"agree": 5, "disagree": 0}, "on_each_pair's_order": {"agree": 10, "disagree": 0}, "mean_difference": 0.024, "mean_absolute_difference_as_percent_of_the_mean_size": 2.0, "mean_absolute_difference_in_changes_between_members_as_percent_of_their_mean_size": 2.2}}}]}